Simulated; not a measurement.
{"title": "F dissolved in OsAl, between its sites and at its vacancies", "series": ["F in intermetallic compounds, at vacancies", "F in intermetallic compounds, between the sites", "Light impurities in OsAl, at Al vacancies", "Light impurities in OsAl, at Os vacancies", "Light impurities in OsAl, between the sites"], "method": "Plane-wave PAW DFT in VASP 6.6.1, in a neutral periodic cell of the ideal crystal, of fixed size, with no spin–orbit coupling. The supercells have no spin, though PBEsol tested the guest's main structures for a moment. The learned potentials PET-MAD-S 1.6 and PET-OMat-S 1.0 proposed structures and shaped the optimiser's steps, and give none of the values. r²SCAN relaxed them with quicker settings: a coarse 2×2×2 k-mesh, a smearing of 0.2 eV, a cutoff of 400 eV, and softer PAW datasets, some with fewer semicore shells. Those also gave the guest's force constants, by central differences with the host held still. Its final energies are single points at 500 eV, with the recommended or harder datasets, on a 5×5×5 mesh in the coarse mesh's density (Harris's energy), extrapolated from a smearing of 0.1 eV to none. For those each structure was given any symmetry that it had within 0.1 Å, and stretched to those datasets' lattice, which was relaxed at 800 eV. r²SCAN+rVV10, PBEsol and RPBE gave single points at those structures on the coarse mesh, stretched to each one's own lattice (for r²SCAN+rVV10 only to first order, by the pressure), and take r²SCAN's correction for the mesh and its force constants. Each relaxed its own gases and elements.", "search": "Each potential relaxed the guest from starts all over the crystal and within 2.8 Å of each vacancy, and shook the lowest forms. Forms with a neighbour of another element in the vacancy, and the guest at that neighbour's site, were also sought. r²SCAN screened the unlike low ones by single points, and relaxed the likeliest. A lower form can be missed, and the guest meets no other defect or guest. Twenty random cases were searched again, harder and from another seed but with the same potentials. They gave no lower interstitial, and one trap that was 0.04 eV lower. ", "definitions": "A solution energy is that of putting one guest atom in the crystal, in the lowest form found, and is positive where that costs energy. It's static unless it has the zero-point energies, of the guest and the gas alone. At a vacancy the guest may take the empty site or lie beside it, and the removed atom joins its own pure element (face-centred cubic Al; hexagonal close-packed Os), so those energies are lower in a crystal that is poor in that element, and the sites are not for one equilibrium. A binding energy is that gained when an interstitial guest meets a vacancy that is already there. A solubility is the guests per host atom in equilibrium with 1 bar of each named gas, for an ideal gas and guests that don't meet. Above about −2 it only says how far the guest's activity must fall for the solution to be dilute, and any compound that the guest forms with the host would cap it. Values at a temperature count the guest's own harmonic vibrations and its equivalent places, but not the host's vibrations, expansion, melting or changes of phase, which can be worth a decade or two. A relaxation volume is the defect's swelling of the crystal at a fixed shape: the rise in the cell's pressure times its volume, over the bulk modulus for an even scaling of the perfect crystal. A free crystal's can differ much where the crystal is anisotropic or its atoms shift under pressure, and a small one even in sign. The strain energy is roughly what the even swelling would release, and hasn't been taken off.", "known_errors": "We found no sound measurement for this sort of guest and host, so these values are unchecked. In tests, a still finer mesh moved solution and binding energies by up to 0.07 eV (6%) in eight cases, harder datasets at 600 eV by up to 0.04 eV (1%) in six, and a self-consistent density moved five solution energies by up to 0.03 eV (1%). Seventeen metals' vacancies were within 3% of a second program's. The fine mesh's own correction can be 0.6 eV (20 to 60%), so the other methods, which borrow it, aren't wholly independent. The cell's size wasn't tested. Relaxation volumes come from the coarse mesh, and were up to 12% off for five interstitials, and probably about 20% for copper's vacancy, though one doubtful test gave 50%.", "host": {"name": "OsAl", "structure": "CsCl type", "space_group": "Pm-3m (221)", "r²SCAN lattice constants, Å": [2.998, 2.998, 2.998], "r²SCAN bulk modulus, under a uniform stretch with no relaxation, GPa": 260, "supercell": "108 sites, about 13 Å or more from their images", "formation energy, eV per atom": {"r²SCAN": -0.48, "r²SCAN+rVV10": -0.46, "PBEsol": -0.37, "RPBE": -0.39}, "r²SCAN mean Bader charges, e": {"Os": -2.2, "Al": 2.2}}, "forms": {"as an interstitial": {"solution energy, eV": {"from F₂ gas": {"static": {"r²SCAN": 1.15, "r²SCAN+rVV10": 1.11, "PBEsol": 1.42, "RPBE": 1.59}, "with zero-point energies": {"r²SCAN": 1.18, "r²SCAN+rVV10": 1.14, "PBEsol": 1.45, "RPBE": 1.62}}, "from HF, leaving H₂": {"static": {"r²SCAN": 3.97, "r²SCAN+rVV10": 3.93, "PBEsol": 4.22, "RPBE": 4.29}, "with zero-point energies": {"r²SCAN": 3.92, "r²SCAN+rVV10": 3.88, "PBEsol": 4.17, "RPBE": 4.24}}}, "agreement": "r²SCAN, r²SCAN+rVV10, PBEsol and RPBE put the static solution energy from F₂ gas from 1.11 to 1.59 eV, a spread of 42% of r²SCAN's value.", "log₁₀ of the solubility in this form": {"under F₂": {"100 °C": {"r²SCAN": -19.4, "r²SCAN+rVV10": -18.8, "PBEsol": -23.1, "RPBE": -25.4}, "400 °C": {"r²SCAN": -12.3, "r²SCAN+rVV10": -12.0, "PBEsol": -14.4, "RPBE": -15.6}, "800 °C": {"r²SCAN": -8.9, "r²SCAN+rVV10": -8.8, "PBEsol": -10.2, "RPBE": -11.1}}, "under HF and H₂": {"100 °C": {"r²SCAN": -56.8, "r²SCAN+rVV10": -56.2, "PBEsol": -60.2, "RPBE": -61.1}, "400 °C": {"r²SCAN": -33.2, "r²SCAN+rVV10": -32.9, "PBEsol": -35.1, "RPBE": -35.6}, "800 °C": {"r²SCAN": -22.2, "r²SCAN+rVV10": -21.9, "PBEsol": -23.3, "RPBE": -23.7}}}, "r²SCAN's lowest form": {"form": "The guest lies 1.57 Å from the nearest site, which is one of Os.", "guest's nearest atoms' distances, Å": {"Al": [1.94, 1.94], "Os": [2.13, 2.13]}, "guest's Bader charge, e": -0.94, "guest's Bader volume, Å³": 8.4, "quanta of the guest's vibrations, meV": [32, 34, 61], "relaxation volume, Å³": 14.7, "strain energy of the fixed cell, eV": 0.12, "atoms around the guest (x y z from it, Å)": "Al -1.14 0.00 -1.57; Al -1.14 0.00 1.57; Os 0.54 2.06 0.00; Os 0.54 -2.06 0.00; Al 2.04 0.00 -1.57; Al 2.04 0.00 1.57; Os -2.54 -1.55 0.00; Os -2.54 1.55 0.00; Os 0.47 -1.52 2.92; Os 0.47 1.52 -2.92; Os 0.47 -1.52 -2.92; Os 0.47 1.52 2.92"}}, "at the Al vacancy": {"lone vacancy's formation energy, eV": {"r²SCAN": 3.21, "r²SCAN+rVV10": 3.31, "PBEsol": 3.08, "RPBE": 2.86}, "solution energy, with the making of the vacancy, eV": {"from F₂ gas": {"static": {"r²SCAN": 1.07, "r²SCAN+rVV10": 1.06, "PBEsol": 1.14, "RPBE": 1.27}, "with zero-point energies": {"r²SCAN": 1.07, "r²SCAN+rVV10": 1.06, "PBEsol": 1.14, "RPBE": 1.27}}, "from HF, leaving H₂": {"static": {"r²SCAN": 3.89, "r²SCAN+rVV10": 3.88, "PBEsol": 3.94, "RPBE": 3.96}, "with zero-point energies": {"r²SCAN": 3.81, "r²SCAN+rVV10": 3.8, "PBEsol": 3.86, "RPBE": 3.89}}}, "binding energy, eV": {"static": {"r²SCAN": 3.29, "r²SCAN+rVV10": 3.36, "PBEsol": 3.36, "RPBE": 3.18}, "with zero-point energies": {"r²SCAN": 3.32, "r²SCAN+rVV10": 3.38, "PBEsol": 3.39, "RPBE": 3.21}}, "agreement": "r²SCAN, r²SCAN+rVV10, PBEsol and RPBE put the static binding energy from 3.18 to 3.36 eV, a spread of 5% of r²SCAN's value.", "log₁₀ of the vacancies per host atom that would trap half of the guests": {"100 °C": {"r²SCAN": -45.0, "r²SCAN+rVV10": -46.0, "PBEsol": -46.0, "RPBE": -43.5}, "400 °C": {"r²SCAN": -25.2, "r²SCAN+rVV10": -25.7, "PBEsol": -25.7, "RPBE": -24.4}, "800 °C": {"r²SCAN": -16.0, "r²SCAN+rVV10": -16.3, "PBEsol": -16.3, "RPBE": -15.5}}, "the lone vacancy, in r²SCAN": "Its lowest form found isn't the plain one. Site with no atom of its own within 0.7 Å: Os (2.6 Å from the emptied site). An atom of Os (0.3 Å from the emptied site) stands on a site of Al.", "in r²SCAN": {"form": "The guest lies 0.95 Å from the nearest site, which is one of Os. Site with no atom of its own within 0.7 Å: Os (1.0 Å from the guest). An atom of Os (3.1 Å from the guest) stands on a site of Al.", "guest's nearest atoms' distances, Å": {"Al": [1.93, 2.0]}, "guest's Bader charge, e": -0.92, "guest's Bader volume, Å³": 10.2, "quanta of the guest's vibrations, meV": [9, 26, 39], "relaxation volume, Å³": 3.4, "strain energy of the fixed cell, eV": 0.01, "atoms around the guest (x y z from it, Å)": "Al 0.86 1.49 -0.86; Al 0.87 -1.58 -0.87; Os -0.67 -0.05 -2.47; Os 2.47 -0.05 0.67; Al -2.22 1.50 -0.86; Al 0.86 1.50 2.22; Al -2.21 -1.59 -0.85; Al 0.85 -1.59 2.21; Os -1.99 -1.38 1.99; Os -0.67 3.01 0.67; Os -0.70 -3.05 0.70; Os 2.32 -0.05 -2.32; Al -2.16 1.46 2.16"}}, "at the Os vacancy": {"lone vacancy's formation energy, eV": {"r²SCAN": 1.54, "r²SCAN+rVV10": 1.63, "PBEsol": 1.43, "RPBE": 1.3}, "solution energy, with the making of the vacancy, eV": {"from F₂ gas": {"static": {"r²SCAN": -0.53, "r²SCAN+rVV10": -0.54, "PBEsol": -0.48, "RPBE": -0.27}, "with zero-point energies": {"r²SCAN": -0.52, "r²SCAN+rVV10": -0.54, "PBEsol": -0.48, "RPBE": -0.26}}, "from HF, leaving H₂": {"static": {"r²SCAN": 2.3, "r²SCAN+rVV10": 2.28, "PBEsol": 2.32, "RPBE": 2.43}, "with zero-point energies": {"r²SCAN": 2.22, "r²SCAN+rVV10": 2.2, "PBEsol": 2.24, "RPBE": 2.36}}}, "binding energy, eV": {"static": {"r²SCAN": 3.21, "r²SCAN+rVV10": 3.28, "PBEsol": 3.34, "RPBE": 3.16}, "with zero-point energies": {"r²SCAN": 3.24, "r²SCAN+rVV10": 3.31, "PBEsol": 3.37, "RPBE": 3.18}}, "agreement": "r²SCAN, r²SCAN+rVV10, PBEsol and RPBE put the static binding energy from 3.16 to 3.34 eV, a spread of 6% of r²SCAN's value.", "log₁₀ of the vacancies per host atom that would trap half of the guests": {"100 °C": {"r²SCAN": -44.6, "r²SCAN+rVV10": -45.5, "PBEsol": -46.3, "RPBE": -43.8}, "400 °C": {"r²SCAN": -25.2, "r²SCAN+rVV10": -25.7, "PBEsol": -26.1, "RPBE": -24.8}, "800 °C": {"r²SCAN": -16.2, "r²SCAN+rVV10": -16.5, "PBEsol": -16.8, "RPBE": -15.9}}, "in r²SCAN": {"form": "The guest lies 0.92 Å from the nearest site, which is one of Os. Site with no atom of its own within 0.7 Å: Os (0.9 Å from the guest).", "guest's nearest atoms' distances, Å": {"Al": [1.96, 1.96]}, "guest's Bader charge, e": -0.93, "guest's Bader volume, Å³": 10.5, "quanta of the guest's vibrations, meV": [11, 26, 36], "relaxation volume, Å³": 2.2, "strain energy of the fixed cell, eV": 0.0, "atoms around the guest (x y z from it, Å)": "Al -1.53 -0.87 -0.87; Al 1.53 -0.87 -0.87; Os 0.00 -2.49 0.66; Os 0.00 0.66 -2.49; Al 1.53 -0.86 2.20; Al -1.53 -0.86 2.20; Al 1.53 2.20 -0.86; Al -1.53 2.20 -0.86; Os -3.05 0.65 0.65; Os 3.05 0.65 0.65; Os 0.00 -2.34 -2.34; Al -1.48 2.13 2.13; Al 1.48 2.13 2.13"}}}, "run_times": ["a perfect crystal, relaxed in r²SCAN in VASP, 4 runs (1 to 2 atoms): 27 to 137 s each on 32 vCPUs (AMD EPYC).", "a perfect crystal, relaxed in PBEsol in VASP, 3 runs (1 to 2 atoms): 27 to 79 s each on 32 vCPUs (AMD EPYC).", "a perfect crystal, relaxed in RPBE in VASP, 3 runs (1 to 2 atoms): 27 to 114 s each on 32 vCPUs (AMD EPYC, Intel Xeon).", "a perfect crystal, relaxed in r²SCAN+rVV10 in VASP, 3 runs (1 to 2 atoms): 52 to 134 s each on 32 vCPUs (AMD EPYC, Intel Xeon).", "a reference gas, relaxed in r²SCAN in VASP, with its vibrations, 3 runs (2 atoms): 197 to 355 s each on 16 vCPUs (AMD EPYC, Intel Xeon).", "a reference gas, relaxed in PBEsol in VASP, with its vibrations, 3 runs (2 atoms): 142 to 195 s each on 16 vCPUs (AMD EPYC, Intel Xeon).", "a reference gas, relaxed in RPBE in VASP, with its vibrations, 3 runs (2 atoms): 90 to 153 s each on 16 vCPUs (AMD EPYC).", "a reference gas, relaxed in r²SCAN+rVV10 in VASP, with its vibrations, 3 runs (2 atoms): 550 to 829 s each on 16 vCPUs (AMD EPYC).", "single points in r²SCAN and r²SCAN+rVV10 in VASP, with Bader charges by critic2, and r²SCAN's levels on the fine mesh, 7 runs (107 to 109 atoms): 2,085 to 4,044 s each on 32 vCPUs (AMD EPYC, Intel Xeon).", "a PBEsol single point in VASP, on the coarse mesh, 7 runs (107 to 109 atoms): 424 to 847 s each on 16 vCPUs (AMD EPYC, Intel Xeon).", "a RPBE single point in VASP, on the coarse mesh, 7 runs (107 to 109 atoms): 427 to 844 s each on 16 vCPUs (AMD EPYC, Intel Xeon).", "a search for forms and paths with the learned potential PET-MAD-S 1.6, which only proposes structures (109 atoms): 795 s on 8 vCPUs (AMD EPYC).", "a search for forms and paths with the learned potential PET-OMat-S 1.0, which only proposes structures (109 atoms): 429 s on 8 vCPUs (AMD EPYC).", "the choice of the next runs, with any further paths from the learned potential PET-MAD-S 1.6, 3 runs: 2 to 4 s each on 4 vCPUs (AMD EPYC, Intel Xeon).", "a r²SCAN single point in VASP, to screen a proposed structure, 17 runs (107 to 109 atoms): 423 to 1,091 s each on 16 vCPUs (AMD EPYC, Intel Xeon).", "a r²SCAN relaxation in VASP, with the guest's force constants, 7 runs (108 to 109 atoms): 1,660 to 3,337 s each on 32 vCPUs (AMD EPYC, Intel Xeon).", "a r²SCAN search for a saddle in VASP, with the guest's force constants and a descent to its ends (109 atoms): 6,175 s on 32 vCPUs (Intel Xeon).", "PBEsol single points in VASP, with and without spin, 4 runs (108 to 109 atoms): 1,109 to 1,513 s each on 16 vCPUs (AMD EPYC, Intel Xeon).", "a search for single sites' forms with the learned potential PET-MAD-S 1.6, which only proposes structures, 2 runs (107 atoms): 229 to 394 s each on 4 vCPUs (AMD EPYC).", "a search for single sites' forms with the learned potential PET-OMat-S 1.0, which only proposes structures, 2 runs (107 atoms): 161 to 229 s each on 4 vCPUs (AMD EPYC).", "a r²SCAN relaxation in VASP, 2 runs (107 atoms): 870 to 976 s each on 32 vCPUs (AMD EPYC).", "a search for the guest's forms at a vacancy with the learned potential PET-MAD-S 1.6, which only proposes structures, 4 runs (108 atoms): 196 to 385 s each on 8 vCPUs (AMD EPYC).", "a search for the guest's forms at a vacancy with the learned potential PET-OMat-S 1.0, which only proposes structures, 2 runs (108 atoms): 136 to 195 s each on 8 vCPUs (AMD EPYC)."]}